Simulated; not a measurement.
{"formula": "Ra2Cu(PO4)2", "space_group": "C2/m", "property": "effective masses", "method": {"name": "r²SCAN without spin–orbit coupling or phonons, as the bare bands' conductivity masses, averaged over each edge's carriers at 300 K", "program": "The DFT code and BoltzTraP2 26.3.1"}, "notes": ["A carrier's mass is the harmonic mean over directions.", "The distance to the next band is the least at one k-point, among the states within 0.1 eV of the edge.", "The masses are averaged over magnetic domains.", "The moments are held in their order, which a real crystal may have lost at 300 K. Another order, even of nearly the same energy, can halve or double a heavy mass.", "Values are capped at 50 mₑ. A heavier mass is only rough, and the interpolation's noise can make it far too light.", "The remaining notes are on the crystal's structure and ground state.", "Nearly all the compounds of Ra from which the hull is built are copies of like elements' compounds, so a missing competing phase is likelier than usual.", "r²SCAN can choose the wrong magnetic order, or give one to a crystal that really has none."], "caution": "Some of these results are doubtful; see the notes after them.", "values": {"electron_mass_mₑ": 18, "electron_masses_by_direction_mₑ": {"along b": 7.3, "at 5° from a": 40, "at 5° from the normal to the ab plane": "over 50"}, "electron_density_of_states_mass_mₑ": 13, "effective_density_of_conduction_states_at_300_K_per_cm3": 1.2e+21, "distance_to_the_next_conduction_band_of_its_spin_eV": 2.35, "hole_mass_mₑ": 21, "hole_masses_by_direction_mₑ": {"at 5° from the normal to the bc plane": 12, "along b": 24, "at 5° from c": "over 50"}, "hole_density_of_states_mass_mₑ": 12, "effective_density_of_valence_states_at_300_K_per_cm3": 1e+21, "distance_to_the_next_valence_band_of_its_spin_eV": 0.3}, "structure": {"cell": {"a": 12.575, "b": 5.171, "c": 7.05, "beta": 105.46}, "sites": [["Ra", "4i", 0.3256, 0, 0.285], ["Cu", "2a", 0, 0, 0], ["P", "4i", 0.3718, 0, 0.8013], ["O", "4i", 0.2532, 0, 0.6658], ["O", "4i", 0.4548, 0, 0.6798], ["O", "8j", 0.1174, 0.2565, 0.0633]], "relaxed_in": "r²SCAN", "starting_structure": "a guess, made by putting other elements into another crystal's structure, with its cell estimated from like compounds, by learned potentials and a fit to DFT's volumes"}, "ground_state": {"method": "r²SCAN", "program": "dft", "energy_above_hull_meV_per_atom": 0, "magnetic_order": "antiferromagnetic"}, "notes_on_the_results": {"notes": ["Electrons: 7.28 mₑ along b, 40.2 at 5° from a and 310 at 5° from the normal to the ab plane, with a harmonic mean of 18.1. Their density-of-states mass, with all bands and valleys, is 13.1 mₑ. At the edge's own wavevector, the next band of its spin lies 3.39 eV higher. Among the states within 0.1 eV of the edge, that vertical distance falls to about 2.35 eV.", "Holes: 12.3 mₑ at 5° from the normal to the bc plane, 24.3 along b and 58 at 5° from c, with a harmonic mean of 21.5. Their density-of-states mass, with all bands and valleys, is 11.8 mₑ. At the edge's own wavevector, the next band of its spin lies 0.54 eV lower. Among the states within 0.1 eV of the edge, that vertical distance falls to about 0.30 eV.", "The gap of these bands, 1.88 eV, is well under HSE06's, 4.15, but HSE06 can overstate the gaps of such compounds, so either may be the nearer.", "The magnetic cell is twice as large as the crystal's primitive cell. That folds the bands, so the next band can be the same one, brought from another wavevector.", "The remaining notes are on the crystal's structure and ground state.", "Without a U, the gap in r²SCAN of a compound with moments on an open d shell can be several times too narrow."], "on_the_method": {"known_error": "We have no test on magnets or on bands as narrow as its electrons' and holes', whose masses depend strongly on the functional, and whose real carriers often hop as small polarons."}}, "run_times": {"this_property": ["r²SCAN single point with band energies, 5 runs (26 atoms, 96 k-points, spin-polarised): from 64 s (bands at 1 k-point) to 4.2 min (bands at 278 k-points) on 16 vCPUs, summing to 13 min.", "BoltzTraP2, band interpolation and Boltzmann transport (26 atoms, 6 bands, 299 irreducible k-points): 3 s on 4 vCPUs (AMD EPYC).", "Together these used 3.5 vCPU-hours."]}}